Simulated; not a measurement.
{"material": "P6₃/mmc BN(0001) on R-3 CaPdF₆(12-32)", "family": "junctions of semiconductors and insulators", "design": {"substrate": "CaPdF6", "film": "BN", "fit": 1}, "method": "One abrupt interface between two stoichiometric slabs in vacuum, at 0 K, with the film strained to the substrate. Indices are on the axes of each space group's standard setting. Each crystal was relaxed beforehand in r²SCAN+rVV10 in VASP. The learned potential PET-MAD ranked its faces and endings, and with D3 chose the arrangement, and but for magnetic metals and some other magnets set the film's thinning and inner displacements and each slab's far face, which DFT holds as they are. r²SCAN+rVV10 in our DFT code (PAW, 480 eV, dipole correction) relaxed up to 6 Å on each side of the interface, and the same atoms of each slab alone, for up to three pairs of endings. The values are those of the pair with the highest work of separation less the cost of its two cuts, which is the potential's less what the bare slabs gain in DFT. Band edges are those of the unstrained bulk crystals in HSE06, plus any spin–orbit shift from r²SCAN in VASP, lined up by the atoms' potentials in each slab's middle, and followed to the interface along any field there.", "check_against_measurements": {"summary": "The valence offsets were compared with published measurements on 103 pairs, whatever face was measured, and the conduction offsets on 40, many of them derived from measured gaps. They were 0.91 and 0.93 eV off (root mean square). Half of the valence offsets were within 0.38 eV, but 19 missed by over 1 eV, and the worst by 3.9 eV. Sorted afterwards, those with a face that is said to be made neutral by a partly filled plane, or with a warning of a field, did no better than predicting no change, and those with a gap of over 6 eV were about 1.2 eV off. The work and the dipole are unchecked. About a fifth of the library was added after this comparison: most of its magnets, ordered alloys and semimetals, every crystal of over 24 atoms, and those with Pr, Nd or a noble gas.", "properties": {"valence offset": {"bar": "missed, with a mean error in a change of 0.92 eV, against a bar of 0.35 and 1.76 for predicting no change", "least_change_taken_as_resolved": "0.95 eV"}, "conduction offset": {"bar": "missed, with a mean error in a change of 0.70 eV, against a bar of 0.35 and 1.42 for predicting no change", "least_change_taken_as_resolved": "0.95 eV"}}}, "known_limit": "Our DFT code often warns that a k-mesh, which is shifted off Γ, lacks the crystal's symmetry. For 107 bulk crystals with that warning, the HSE06 gaps were within 0.1 eV of VASP's. Its effect on the slabs is untested.", "warnings": ["Nothing tests how far the two crystals would react in time, or whether this interface could be grown. Other faces, endings or oxygen contents can give very different values."], "caution": "Some of these results are doubtful; see the notes after them.", "substrate": {"formula": "CaPdF6", "space_group": "R-3", "lattice_lengths_A": [5.058, 5.058, 14.7], "face": "(12-32)", "cells_in_the_ending": 1, "outer_planes_before_relaxing": "F₂, F at 0.4 Å, CaPd at 1.2 Å, F₂ at 1.7 Å (the cut goes through a plane of F₂, and leaves it partly filled, with F)", "on_the_relaxed_bare_face": "each element's outermost atom lies at a depth of 0.0 Å for F, 1.5 Å for Pd and 2.0 Å for Ca", "hse06_gap_eV": 4.43, "r2scan_rvv10_gap_without_spin_orbit_coupling_eV": 2.65, "spin_orbit_coupling_included": true, "bare_ionisation_energy_eV": 10.36, "bare_electron_affinity_eV": 5.93}, "film": {"formula": "BN", "space_group": "P6_3/mmc", "lattice_lengths_A": [2.502, 2.502, 6.471], "face": "(0001)", "cells_in_the_ending": 1, "outer_planes_before_relaxing": "BN, BN at 3.2 Å", "on_the_relaxed_bare_face": "each element's outermost atom lies at a depth of 0.0 Å for N and 0.0 Å for B", "note": "The lattice lengths are the unstrained crystal's, and the bare levels the strained film's.", "hse06_gap_eV": 5.52, "r2scan_rvv10_gap_without_spin_orbit_coupling_eV": 4.72, "spin_orbit_coupling_included": false, "bare_ionisation_energy_eV": 6.85, "bare_electron_affinity_eV": 1.33}, "fit": "12 cells of BN(0001) on 1 of CaPdF₆(12-32), with [11-20] along [2-201], in 67.2 Å² and 240 atoms; the film is strained by +2.2% and +1.1% in the plane and +0.5% along its normal", "values": {"valence_offset_eV": 2.75, "conduction_offset_eV": 3.83, "work_of_separation_J_per_m2": 0.14, "shortest_distance_across_A": 2.53, "interface_dipole_eV": -0.77, "alignment": "staggered (type II), with the lower conduction edge in CaPdF₆ and the higher valence edge in BN"}, "standard_errors": {}, "definitions": {"valence_offset_eV": "The film's valence edge less the substrate's.", "conduction_offset_eV": "The film's conduction edge less the substrate's.", "work_of_separation_J_per_m2": "The energy to part the interface into two relaxed slabs, with the film still strained.", "shortest_distance_across_A": "The shortest distance between an atom of the substrate and one of the film.", "interface_dipole_eV": "How far joining raises the film's levels against the substrate's, from where a common vacuum level puts them."}, "search": ["the learned potential PET-MAD, with D3's dispersion, relaxed 32 placings, and has a work of separation of 0.50 J/m² for this one", "CaPdF₆ ends, before relaxing and in one cell of its face, in F₂, F at 0.4 Å, CaPd at 1.2 Å, F₂ at 1.7 Å (the cut goes through a plane of F₂, and leaves it partly filled, with F)", "BN ends, before relaxing and in one cell of its face, in BN, BN at 3.2 Å"], "other_endings": [], "bonding": "shortest distance across 2.53 Å (B–F, the film's atom first); contacts within 1.17 times their covalent radii and 0.7 Å of both atoms' shortest: none", "structure": {"cell_A": [[7.624, 0.0, 0.0], [2.444, 8.817, 0.0], [0.0, 0.0, 53.76]], "symbols": "F F F Ca Pd F F F F F F Ca Pd F F F F F F Ca Pd F F F F F F Ca Pd F F F F F F Ca Pd F F F F F F Ca Pd F F F F F F Ca Pd F F F F F F Ca Pd F F F F F F Ca Pd F F F F F F Ca Pd F F F F F F Ca Pd F F F F F F Ca Pd F F F B N B N B N B N B N B N B N B N B N B N B N B N B N B N B N B N B N B N B N B N B N B N B N B N B N B N B N B N B N B N B N B N B N B N B N B N B N B N B N B N B N B N B N B N B N B N B N B N B N B N B N B N B N B N B N B N B N B N B N B N B N B N B N B N B N B N B N B N B N B N B N B N", "substrate_atoms": 96, "positions_from_the_learned_potential_A": [[2.48, 6.08, 7.28], [9.38, 8.66, 8.16], [7.56, 6.61, 8.15], [5.76, 7.08, 9.37], [9.35, 6.85, 8.82], [3.9, 0.4, 9.0], [3.07, 3.01, 9.67], [1.29, 1.03, 9.64], [3.52, 7.06, 9.5], [1.68, 5.16, 9.73], [8.55, 7.7, 10.37], [6.76, 1.02, 10.27], [3.0, 1.31, 10.45], [7.08, 3.24, 10.7], [6.79, 5.91, 10.9], [4.64, 4.48, 11.13], [4.74, 1.55, 11.21], [5.36, 8.34, 11.3], [2.14, 2.19, 11.9], [2.47, 4.45, 11.79], [6.35, 4.44, 12.01], [2.81, 6.66, 12.34], [7.5, 0.53, 12.37], [7.87, 7.66, 12.82], [8.07, 4.51, 12.83], [5.91, 2.98, 13.14], [5.61, 5.67, 13.27], [5.8, 7.89, 13.57], [9.61, 7.89, 13.57], [3.7, 1.28, 13.94], [3.24, 3.98, 14.03], [1.19, 2.28, 14.36], [3.7, 8.1, 14.4], [9.28, 6.4, 14.74], [6.37, 0.28, 14.82], [6.71, 2.49, 15.19], [2.9, 2.49, 15.19], [7.05, 4.7, 15.56], [6.59, 7.4, 15.64], [4.54, 5.7, 15.97], [4.61, 2.7, 16.02], [2.56, 1.01, 16.35], [2.1, 3.7, 16.44], [2.44, 5.92, 16.8], [6.26, 5.92, 16.8], [2.79, 8.13, 17.17], [7.5, 2.0, 17.26], [5.46, 0.31, 17.59], [7.97, 6.13, 17.63], [5.92, 4.43, 17.97], [5.46, 7.13, 18.05], [3.36, 0.52, 18.42], [7.17, 0.52, 18.42], [3.7, 2.73, 18.79], [3.24, 5.43, 18.87], [1.19, 3.73, 19.2], [1.26, 0.73, 19.25], [9.28, 7.85, 19.58], [6.37, 1.73, 19.67], [6.71, 3.94, 20.03], [2.9, 3.94, 20.03], [7.05, 6.15, 20.4], [4.15, 0.03, 20.49], [4.54, 7.15, 20.82], [4.61, 4.15, 20.86], [2.56, 2.46, 21.2], [2.1, 5.15, 21.28], [2.47, 7.39, 21.64], [6.24, 7.34, 21.63], [0.4, 0.87, 21.74], [7.72, 3.67, 22.36], [5.67, 2.08, 22.29], [7.97, 7.33, 22.49], [5.81, 5.83, 22.72], [5.45, 8.53, 22.92], [3.54, 1.9, 23.13], [7.35, 1.95, 23.17], [3.97, 4.0, 23.79], [3.25, 6.73, 23.96], [1.63, 4.73, 24.88], [1.41, 1.69, 24.15], [6.92, 0.24, 23.9], [6.74, 3.02, 24.66], [7.19, 5.25, 24.33], [3.47, 5.17, 25.22], [7.84, 7.28, 25.11], [4.63, 1.2, 24.94], [5.25, 8.26, 25.81], [5.33, 5.54, 25.58], [3.58, 3.75, 26.44], [2.98, 6.43, 26.61], [3.08, 8.42, 25.53], [7.08, 8.63, 26.28], [6.46, 0.23, 26.81], [7.05, 7.25, 27.58], [3.9, 1.07, 27.49], [5.98, 6.61, 46.47], [7.25, 7.35, 46.48], [7.26, 7.35, 43.11], [6.0, 6.62, 43.11], [6.0, 6.61, 39.72], [7.26, 7.35, 39.72], [7.26, 7.35, 36.47], [6.0, 6.61, 36.47], [6.01, 6.61, 33.08], [7.28, 7.34, 33.09], [7.29, 7.34, 29.78], [6.03, 6.6, 29.87], [4.74, 4.41, 46.47], [6.0, 5.15, 46.48], [6.01, 5.15, 43.11], [4.75, 4.42, 43.11], [4.75, 4.41, 39.72], [6.02, 5.15, 39.72], [6.01, 5.15, 36.47], [4.75, 4.41, 36.47], [4.77, 4.4, 33.08], [6.03, 5.14, 33.09], [6.05, 5.14, 29.8], [4.78, 4.4, 29.8], [3.49, 2.21, 46.47], [4.76, 2.94, 46.48], [4.77, 2.95, 43.11], [3.5, 2.21, 43.11], [3.5, 2.21, 39.72], [4.77, 2.94, 39.72], [4.77, 2.94, 36.47], [3.5, 2.21, 36.47], [3.52, 2.2, 33.08], [4.79, 2.94, 33.09], [4.8, 2.93, 29.8], [3.54, 2.2, 29.85], [2.25, 0.0, 46.47], [3.51, 0.74, 46.48], [3.52, 0.74, 43.11], [2.26, 0.01, 43.11], [2.26, 0.0, 39.72], [3.52, 0.74, 39.72], [3.52, 0.74, 36.47], [2.26, 0.0, 36.47], [4.72, 8.81, 33.08], [3.54, 0.73, 33.09], [3.57, 0.73, 29.79], [4.74, 8.81, 29.81], [8.53, 6.61, 46.47], [2.17, 7.35, 46.48], [2.18, 7.35, 43.11], [8.54, 6.62, 43.11], [8.54, 6.61, 39.72], [2.18, 7.35, 39.72], [2.18, 7.35, 36.47], [8.54, 6.61, 36.47], [8.55, 6.61, 33.08], [2.2, 7.34, 33.09], [2.21, 7.34, 29.8], [8.58, 6.6, 29.82], [7.28, 4.41, 46.47], [8.54, 5.15, 46.48], [8.55, 5.15, 43.11], [7.29, 4.42, 43.11], [7.29, 4.41, 39.72], [8.56, 5.15, 39.72], [8.56, 5.15, 36.47], [7.29, 4.41, 36.47], [7.31, 4.41, 33.08], [8.57, 5.14, 33.09], [8.59, 5.14, 29.79], [7.33, 4.4, 29.78], [6.03, 2.21, 46.47], [7.3, 2.94, 46.48], [7.31, 2.95, 43.11], [6.04, 2.21, 43.11], [6.05, 2.21, 39.72], [7.31, 2.94, 39.72], [7.31, 2.94, 36.47], [6.04, 2.21, 36.47], [6.06, 2.2, 33.08], [7.33, 2.94, 33.09], [7.34, 2.93, 29.77], [6.08, 2.2, 29.8], [4.79, 0.0, 46.47], [6.05, 0.74, 46.48], [6.06, 0.74, 43.11], [4.8, 0.01, 43.11], [4.8, 0.0, 39.72], [6.06, 0.74, 39.72], [6.06, 0.74, 36.47], [4.8, 0.0, 36.47], [7.26, 8.81, 33.08], [6.08, 0.73, 33.09], [6.1, 0.72, 29.81], [7.28, 8.81, 29.87], [3.44, 6.61, 46.47], [4.71, 7.35, 46.48], [4.72, 7.35, 43.11], [3.45, 6.62, 43.11], [3.46, 6.61, 39.72], [4.72, 7.35, 39.72], [4.72, 7.35, 36.47], [3.45, 6.61, 36.47], [3.47, 6.61, 33.08], [4.74, 7.34, 33.09], [4.76, 7.34, 29.82], [3.49, 6.6, 29.81], [2.2, 4.41, 46.47], [3.46, 5.15, 46.48], [3.47, 5.15, 43.11], [2.21, 4.42, 43.11], [2.21, 4.41, 39.72], [3.47, 5.15, 39.72], [3.47, 5.15, 36.47], [2.21, 4.41, 36.47], [2.23, 4.4, 33.08], [3.49, 5.14, 33.09], [3.51, 5.14, 29.79], [2.24, 4.4, 29.79], [0.95, 2.21, 46.47], [2.22, 2.94, 46.48], [2.23, 2.95, 43.11], [0.96, 2.21, 43.11], [0.96, 2.21, 39.72], [2.23, 2.94, 39.72], [2.23, 2.94, 36.47], [0.96, 2.21, 36.47], [0.98, 2.2, 33.08], [2.24, 2.94, 33.09], [2.27, 2.93, 29.79], [1.0, 2.19, 29.78], [7.33, 0.0, 46.47], [0.97, 0.74, 46.48], [0.98, 0.74, 43.11], [7.34, 0.01, 43.11], [7.34, 0.0, 39.72], [0.98, 0.74, 39.72], [0.98, 0.74, 36.47], [7.34, 0.0, 36.47], [9.8, 8.81, 33.08], [1.0, 0.73, 33.09], [1.02, 0.72, 29.79], [9.82, 8.81, 29.81]], "relaxed_positions_A": [[2.48, 6.08, 7.28], [9.38, 8.66, 8.16], [7.56, 6.61, 8.15], [5.76, 7.08, 9.37], [9.35, 6.85, 8.82], [3.9, 0.4, 9.0], [3.07, 3.01, 9.67], [1.29, 1.03, 9.64], [3.52, 7.06, 9.5], [1.68, 5.16, 9.73], [8.55, 7.7, 10.37], [6.76, 1.02, 10.27], [3.0, 1.31, 10.45], [7.08, 3.24, 10.7], [6.79, 5.91, 10.9], [4.64, 4.48, 11.13], [4.74, 1.55, 11.21], [5.36, 8.34, 11.3], [2.14, 2.19, 11.9], [2.47, 4.45, 11.79], [6.35, 4.44, 12.01], [2.81, 6.66, 12.34], [7.5, 0.53, 12.37], [7.87, 7.66, 12.82], [8.07, 4.51, 12.83], [5.91, 2.98, 13.14], [5.61, 5.67, 13.27], [5.8, 7.89, 13.57], [9.61, 7.89, 13.57], [3.7, 1.28, 13.94], [3.24, 3.98, 14.03], [1.19, 2.28, 14.36], [3.7, 8.1, 14.4], [9.28, 6.4, 14.74], [6.37, 0.28, 14.82], [6.71, 2.49, 15.19], [2.9, 2.49, 15.19], [7.05, 4.7, 15.56], [6.59, 7.4, 15.64], [4.54, 5.7, 15.97], [4.61, 2.7, 16.02], [2.56, 1.01, 16.35], [2.1, 3.7, 16.44], [2.44, 5.92, 16.8], [6.26, 5.92, 16.8], [2.79, 8.13, 17.17], [7.5, 2.0, 17.26], [5.46, 0.31, 17.59], [7.97, 6.13, 17.63], [5.92, 4.43, 17.97], [5.46, 7.13, 18.05], [3.36, 0.52, 18.42], [7.17, 0.52, 18.42], [3.7, 2.73, 18.79], [3.24, 5.43, 18.87], [1.19, 3.73, 19.2], [1.26, 0.73, 19.25], [9.28, 7.85, 19.58], [6.37, 1.73, 19.67], [6.71, 3.94, 20.03], [2.9, 3.94, 20.03], [7.05, 6.15, 20.4], [4.15, 0.03, 20.49], [4.54, 7.15, 20.82], [4.61, 4.15, 20.86], [2.56, 2.46, 21.2], [2.1, 5.15, 21.28], [2.47, 7.39, 21.72], [6.24, 7.37, 21.62], [0.33, 0.84, 21.72], [7.4, 3.6, 22.31], [5.49, 1.79, 22.34], [7.96, 7.49, 22.44], [5.83, 5.9, 22.76], [5.39, 8.56, 22.84], [3.44, 1.92, 23.34], [7.21, 1.84, 23.18], [4.03, 4.11, 23.35], [3.21, 6.72, 23.94], [1.53, 4.66, 24.16], [1.3, 1.83, 24.07], [7.04, 0.08, 23.97], [6.53, 2.84, 24.67], [6.97, 5.04, 24.42], [3.28, 4.97, 24.86], [7.63, 7.03, 25.14], [4.62, 0.94, 24.91], [4.99, 8.14, 25.65], [5.04, 5.28, 25.56], [3.26, 3.26, 25.63], [2.56, 5.92, 26.38], [2.79, 8.09, 25.81], [6.8, 8.41, 26.28], [6.16, -0.1, 26.93], [6.54, 7.06, 27.55], [3.63, 0.89, 27.41], [6.02, 6.53, 46.48], [7.29, 7.26, 46.48], [7.3, 7.27, 43.12], [6.03, 6.53, 43.12], [6.03, 6.53, 39.73], [7.3, 7.26, 39.73], [7.3, 7.26, 36.48], [6.03, 6.53, 36.48], [6.04, 6.47, 33.22], [7.3, 7.2, 33.23], [7.25, 7.17, 29.97], [5.98, 6.44, 30.03], [4.77, 4.32, 46.48], [6.04, 5.06, 46.48], [6.05, 5.06, 43.12], [4.78, 4.33, 43.12], [4.79, 4.32, 39.73], [6.05, 5.06, 39.73], [6.05, 5.06, 36.48], [4.78, 4.32, 36.48], [4.79, 4.26, 33.22], [6.06, 5.0, 33.23], [6.01, 4.98, 29.97], [4.74, 4.24, 29.94], [3.53, 2.12, 46.48], [4.79, 2.85, 46.48], [4.8, 2.86, 43.12], [3.54, 2.12, 43.12], [3.54, 2.12, 39.73], [4.8, 2.85, 39.73], [4.8, 2.85, 36.48], [3.54, 2.12, 36.48], [3.55, 2.06, 33.22], [4.81, 2.8, 33.22], [4.76, 2.77, 29.94], [3.5, 2.03, 29.98], [2.28, -0.09, 46.48], [3.55, 0.65, 46.48], [3.56, 0.65, 43.12], [2.29, -0.08, 43.12], [2.29, -0.09, 39.73], [3.56, 0.65, 39.73], [3.56, 0.65, 36.48], [2.29, -0.09, 36.48], [4.74, 8.67, 33.22], [3.57, 0.59, 33.22], [3.53, 0.56, 29.96], [4.7, 8.65, 29.97], [8.56, 6.53, 46.48], [2.2, 7.26, 46.48], [2.21, 7.27, 43.12], [8.57, 6.53, 43.12], [8.57, 6.53, 39.73], [2.21, 7.26, 39.73], [2.21, 7.26, 36.48], [8.57, 6.53, 36.48], [8.58, 6.47, 33.22], [2.22, 7.2, 33.22], [2.17, 7.17, 29.95], [8.53, 6.44, 29.96], [7.32, 4.32, 46.48], [8.58, 5.06, 46.48], [8.59, 5.06, 43.12], [7.33, 4.33, 43.12], [7.33, 4.32, 39.73], [8.59, 5.06, 39.73], [8.59, 5.06, 36.48], [7.33, 4.32, 36.48], [7.33, 4.26, 33.22], [8.6, 5.0, 33.22], [8.54, 4.98, 29.94], [7.28, 4.23, 29.94], [6.07, 2.12, 46.48], [7.33, 2.85, 46.48], [7.34, 2.86, 43.12], [6.08, 2.12, 43.12], [6.08, 2.12, 39.73], [7.35, 2.85, 39.73], [7.34, 2.85, 36.48], [6.08, 2.12, 36.48], [6.09, 2.06, 33.22], [7.35, 2.8, 33.22], [7.31, 2.77, 29.94], [6.04, 2.04, 29.94], [4.82, -0.09, 46.48], [6.09, 0.65, 46.48], [6.1, 0.65, 43.12], [4.83, -0.08, 43.12], [4.83, -0.09, 39.73], [6.1, 0.65, 39.73], [6.1, 0.65, 36.48], [4.83, -0.09, 36.48], [7.29, 8.67, 33.22], [6.11, 0.59, 33.22], [6.06, 0.57, 29.95], [7.24, 8.64, 29.99], [3.48, 6.53, 46.48], [4.74, 7.26, 46.48], [4.75, 7.27, 43.12], [3.49, 6.53, 43.12], [3.49, 6.53, 39.73], [4.76, 7.26, 39.73], [4.75, 7.26, 36.48], [3.49, 6.53, 36.48], [3.5, 6.47, 33.22], [4.76, 7.2, 33.23], [4.71, 7.18, 29.98], [3.45, 6.44, 29.94], [2.23, 4.32, 46.48], [3.5, 5.06, 46.48], [3.51, 5.06, 43.12], [2.24, 4.33, 43.12], [2.24, 4.32, 39.73], [3.51, 5.06, 39.73], [3.51, 5.06, 36.48], [2.24, 4.32, 36.48], [2.25, 4.26, 33.22], [3.52, 5.0, 33.22], [3.47, 4.97, 29.94], [2.2, 4.24, 29.94], [0.99, 2.12, 46.48], [2.25, 2.85, 46.48], [2.26, 2.86, 43.12], [1.0, 2.12, 43.12], [1.0, 2.12, 39.73], [2.26, 2.85, 39.73], [2.26, 2.85, 36.48], [1.0, 2.12, 36.48], [1.0, 2.06, 33.22], [2.27, 2.79, 33.22], [2.23, 2.77, 29.95], [0.96, 2.03, 29.94], [7.36, -0.09, 46.48], [1.01, 0.65, 46.48], [1.02, 0.65, 43.12], [7.38, -0.08, 43.12], [7.38, -0.09, 39.73], [1.02, 0.65, 39.73], [1.02, 0.65, 36.48], [7.38, -0.09, 36.48], [9.82, 8.67, 33.22], [1.02, 0.59, 33.22], [0.98, 0.56, 29.95], [9.78, 8.64, 29.94]], "largest_force_eV_per_A": 0.239}, "notes_on_the_results": {"warnings": ["CaPdF₆'s bare levels, and so the dipole, are those of its partly filled plane, and may be far from a real surface's. So may the line-up, where the crystals hardly bond.", "The joined cell has next to no gap in r²SCAN, so the offsets depend on how the states there are filled."]}, "run_times": ["structure search with the learned potential PET-MAD and D3 (240 atoms): 1,101 s on 16 vCPUs (Intel Xeon).", "r²SCAN+rVV10 potentials and edges of a bulk crystal in our DFT code, 2 runs (4 to 8 atoms): 3 to 11 s each on 16 vCPUs (AMD EPYC, Intel Xeon).", "HSE06 band edges of a bulk crystal in our DFT code, 2 runs (4 to 8 atoms): 4 to 24 s each on 16 vCPUs (AMD EPYC).", "r²SCAN+rVV10 relaxation of a slab in our DFT code, 4 runs (96 to 240 atoms): 54 to 3,326 s each on 16 vCPUs (Intel Xeon).", "r²SCAN+rVV10 single point of a slab in our DFT code, 3 runs (96 to 240 atoms): 79 to 1,095 s each on 16 vCPUs (Intel Xeon)."]}